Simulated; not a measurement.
{"subject": "Diffusion of W along the Σ9 (221)[1-10] symmetric tilt boundary of Ir (fcc)", "series": ["Solutes and the host's own atoms diffusing along the Σ9 (221)[1-10] symmetric tilt boundary of Ir (fcc), in which the moving element changes", "Diffusion of W along grain boundaries of Ir (fcc), in which the boundary changes", "Diffusion of W along the Σ9 (221)[1-10] symmetric tilt boundary of metals, in which the host changes"], "method": "Plane-wave PAW r²SCAN, at a cutoff of 570 eV, with no spin–orbit coupling, zero-point energy, tunnelling or entropy. The periodic cell has 152 sites and one defect, 9.8 Å from its images. Its size is fixed, as are the atoms at its second boundary, 12.5 Å away. The perfect crystal's cell has 108 sites, and meshes that are about as dense. A learned potential proposed the defect's forms and the hops between them, some of several atoms at once, within about 4.5 Å of the boundary. An optimiser of ours then relaxed on r²SCAN's forces the forms that might be lowest, and the forms and saddles of the lowest routes, aiming at 0.03 eV/Å, on 4 k-points and with a Gaussian smearing of 0.25 eV. Those runs had no spin. It passed by those of the host's hops that the potential, corrected by the case's DFT results, put about 0.3 eV or more under their route's top. Hops in which atoms pass from site to site in a ring round the cell were left out. Each relaxed hop was traced from end to end, in steps that move no atom by more than about 1 Å, so a short one may have no points but its ends and its top. No frequencies were calculated. Each energy is a single point on 28 k-points, with a search for lower electronic states, extrapolated from a smearing of 0.15 eV. There the program solves a few k-points and interpolates to the rest, and the search's trials take a coarser mesh. The other methods are such single points on r²SCAN's deciding structures, on 28 k-points, scaled to their own volume of Ir: PBEsol (330 eV, lengths × 0.9959) and RPBE (330 eV, lengths × 1.011). Lengths, charges and moments are r²SCAN's. A route is a chain of hops that carries W on without end, at least partly along the named direction, and its migration barrier is its highest point over that defect's lowest form. A guest and its vacancy or extra atom travel together, within about half the cell's width, so routes on which they part are left out. Each activation energy counts from the lowest state in its own cell, so where the boundary binds the mover it can have a higher one than the crystal and still carry more. An activation energy adds the cost of forming that defect from the lowest state of W in the same cell, with the host's atoms taken from or given to the perfect crystal.", "known_errors": "In random cases without a gap, a second search, twice as hard and on another potential, changed the easiest direction's value by 0.03 eV on average (2% of the mean value), and by over 0.1 eV in 4 of 32, and the other direction's by 0.02 eV on average (1% of the mean value), and by over 0.1 eV in 3 of 32. In tests, mostly of metals' grain boundaries, a new search in a cell of about twice the area changed the easiest direction's value by 0.15 eV on average (8% of the mean value), and by over 0.1 eV in 7 of 12, and the other direction's by 0.13 eV on average (6% of the mean value), and by over 0.1 eV in 3 of 11. One ordered boundary or interface at 0 K isn't a real one, which is more disordered and has many routes.", "lab_check": "This sort missed its lab check, of activation energies in metals. Differences between guests in one metal were off by 0.41 eV, or 148% of their measured size. Differences between metals' self-diffusion were off by 0.50 eV, or 54% of their measured size. Most guests' measurements are of the triple product, which includes segregation, and were compared with the route's top over the guest in the perfect crystal. The median of three of our higher-energy boundaries stood for a polycrystal. Each was taken in its easiest direction, though a real polycrystal needs the harder ones too.", "clean_boundary": {"method": "r²SCAN", "crystal": "fcc", "sigma": 9, "disorientation_deg": 38.94, "energy_J_m2": 1.286, "excess_volume_A": 0.3, "work_of_separation_J_m2": 4.45, "roomiest_hole_radius_A": 2.12, "roomiest_hole_radius_in_the_bulk_A": 1.92, "repeat_in_coincidence_cells": 1, "found_by": "A search of 1,811 trials on interatomic potentials, ranked by the learned PET-MAD, varied the grains' slide, the boundary's number of atoms and its repeat, at the crystal's composition. r²SCAN relaxed the lowest candidates, and this is the lowest of those that ended soundly, or the simplest that ties with it."}, "in_the_perfect_crystal": [{"defect": "W on a site", "searched": {"PET-MAD": {"starts": 5, "forms": 1}, "r²SCAN": {"forms": 1}}, "forms": [{"form": "A", "W": {"neighbours_A": {"Ir": [2.7, 2.7, 2.7, 2.7, 2.7, 2.7, 2.7, 2.7, 2.7, 2.7, 2.7, 2.7]}, "next_atom_beyond_those_A": 3.85, "Voronoi_volume_A3": 14.0, "from_the_nearest_Ir_site_A": 0.0, "Bader_charge_e": 1.37}, "over_the_lowest_form_eV": {"r²SCAN": 0.0}}], "lowest_form_over_the_lowest_state_of_W_here_eV": {"r²SCAN": 0.0, "PBEsol": 0.0, "RPBE": 0.0}}, {"defect": "W in place of Ir, with one Ir vacancy", "searched": {"PET-MAD": {"starts": 20, "forms": 6, "paths": 12}, "r²SCAN": {"forms": 3, "paths": 2}}, "forms": [{"form": "A", "W": {"neighbours_A": {"Ir": [2.68, 2.68, 2.68, 2.68, 2.71, 2.71, 2.71, 2.72, 2.72, 2.72, 2.72, 2.76]}, "next_atom_beyond_those_A": 3.82, "Voronoi_volume_A3": 14.0, "from_the_nearest_Ir_site_A": 0.04, "Bader_charge_e": 1.38}, "emptiest_Ir_site_before_it_was_emptied": {"neighbours_A": {"Ir": [2.72, 2.72, 2.72, 2.72, 2.72, 2.72, 2.72, 2.72, 2.72, 2.72, 2.72, 2.72]}, "next_atom_beyond_those_A": 3.84, "Voronoi_volume_A3": 14.2}, "nearest_atom_to_that_site_now_A": 2.68, "W_to_that_A": 5.39, "over_the_lowest_form_eV": {"r²SCAN": 0.0}}, {"form": "B", "W": {"neighbours_A": {"Ir": [2.7, 2.7, 2.7, 2.7, 2.7, 2.7, 2.7, 2.71, 2.71, 2.71, 2.71, 2.71]}, "next_atom_beyond_those_A": 3.84, "Voronoi_volume_A3": 14.0, "from_the_nearest_Ir_site_A": 0.0, "Bader_charge_e": 1.37}, "emptiest_Ir_site_before_it_was_emptied": {"neighbours_A": {"Ir": [2.72, 2.72, 2.72, 2.72, 2.72, 2.72, 2.72, 2.72, 2.72, 2.72, 2.72, 2.72]}, "next_atom_beyond_those_A": 3.84, "Voronoi_volume_A3": 14.2}, "nearest_atom_to_that_site_now_A": 2.66, "W_to_that_A": 7.19, "over_the_lowest_form_eV": {"r²SCAN": 0.06}}, {"form": "C", "W": {"neighbours_A": {"Ir": [2.66, 2.66, 2.66, 2.66, 2.69, 2.7, 2.71, 2.73, 2.73, 2.73, 2.73]}, "next_atom_beyond_those_A": 3.78, "Voronoi_volume_A3": 14.9, "from_the_nearest_Ir_site_A": 0.05, "Bader_charge_e": 1.37}, "emptiest_Ir_site_before_it_was_emptied": {"neighbours_A": {"Ir": [2.72, 2.72, 2.72, 2.72, 2.72, 2.72, 2.72, 2.72, 2.72, 2.72, 2.72, 2.72]}, "next_atom_beyond_those_A": 3.84, "Voronoi_volume_A3": 14.2}, "nearest_atom_to_that_site_now_A": 2.67, "W_to_that_A": 2.67, "over_the_lowest_form_eV": {"r²SCAN": 0.25}}], "lowest_form_over_the_lowest_state_of_W_here_eV": {"r²SCAN": 1.58, "PBEsol": 1.82, "RPBE": 1.5}, "main_hops": [{"hop": 1, "between_forms": ["C", "C"], "atoms_that_move_A": [["W", 2.62]], "W_at_the_top": {"neighbours_A": {"Ir": [2.46, 2.47, 2.47, 2.47, 2.93, 2.93, 2.93, 2.93]}, "next_atom_beyond_those_A": 3.59, "Voronoi_volume_A3": 17.6, "Bader_charge_e": 1.36}, "top_over_its_two_ends_eV": {"r²SCAN": [3.04, 3.04]}, "top_over_the_lowest_form_eV": {"r²SCAN": 3.29}}], "lowest_route_in_any_direction": {"hops_in_a_repeat": 4, "repeat_A": 2.72, "highest_hop": 1, "migration_barrier_eV": {"r²SCAN": 3.29, "PBEsol": 3.34, "RPBE": 3.08}}}, {"defect": "W as an interstitial, or on a site beside an interstitial Ir atom", "not_calculated": "The learned potential put this defect's forms, and any routes that it found, over 1 eV above another's."}], "at_the_boundary": [{"defect": "W on a site", "searched": {"PET-MAD": {"starts": 23, "forms": 7}, "r²SCAN": {"forms": 3}}, "forms": [{"form": "A", "W": {"height_A": 3.61, "neighbours_A": {"Ir": [2.63, 2.69, 2.69, 2.7, 2.7, 2.71, 2.71, 2.71, 2.71, 2.75, 2.75, 2.76]}, "next_atom_beyond_those_A": 3.79, "Voronoi_volume_A3": 14.0, "from_the_nearest_Ir_site_A": 0.07, "Bader_charge_e": 1.39}, "over_the_lowest_form_eV": {"r²SCAN": 0.0}}], "lowest_form_over_the_lowest_state_of_W_here_eV": {"r²SCAN": 0.0, "PBEsol": 0.0, "RPBE": 0.0}}, {"defect": "W in place of Ir, with one Ir vacancy", "searched": {"PET-MAD": {"starts": 176, "forms": 170, "paths": 408}, "r²SCAN": {"forms": 20, "paths": 12, "further_tops_looked_at": 9}}, "forms": [{"form": "A", "W": {"height_A": 3.63, "neighbours_A": {"Ir": [2.63, 2.69, 2.69, 2.71, 2.71, 2.71, 2.72, 2.74, 2.74, 2.74, 2.75, 2.75]}, "next_atom_beyond_those_A": 3.79, "Voronoi_volume_A3": 14.1, "from_the_nearest_Ir_site_A": 0.06, "Bader_charge_e": 1.42}, "emptiest_Ir_site_before_it_was_emptied": {"height_A": 3.68, "neighbours_A": {"Ir": [2.68, 2.71, 2.71, 2.71, 2.71, 2.71, 2.72, 2.72, 2.72, 2.72, 2.76, 2.76]}, "next_atom_beyond_those_A": 3.82, "Voronoi_volume_A3": 14.2}, "nearest_atom_to_that_site_now_A": 2.62, "W_to_that_A": 5.44, "over_the_lowest_form_eV": {"r²SCAN": 0.0}}, {"form": "B", "W": {"height_A": 0.53, "neighbours_A": {"Ir": [2.57, 2.58, 2.58, 2.62, 2.62, 2.67, 2.68, 2.74, 2.82]}, "next_atom_beyond_those_A": 3.69, "Voronoi_volume_A3": 16.1, "from_the_nearest_Ir_site_A": 0.12, "Bader_charge_e": 1.31}, "emptiest_Ir_site_before_it_was_emptied": {"height_A": 1.17, "neighbours_A": {"Ir": [2.56, 2.64, 2.64, 2.68, 2.68, 2.68, 2.72, 2.72, 2.76, 2.76]}, "next_atom_beyond_those_A": 3.37, "Voronoi_volume_A3": 15.4}, "nearest_atom_to_that_site_now_A": 2.5, "W_to_that_A": 2.54, "over_the_lowest_form_eV": {"r²SCAN": 0.91}}, {"form": "C", "W": {"height_A": 0.9, "neighbours_A": {"Ir": [2.54, 2.58, 2.66, 2.66, 2.74, 2.8, 2.82, 2.95, 2.97, 2.97]}, "next_atom_beyond_those_A": 3.58, "Voronoi_volume_A3": 16.8, "from_the_nearest_Ir_site_A": 0.36, "Bader_charge_e": 1.33}, "emptiest_Ir_site_before_it_was_emptied": {"height_A": 0.55, "neighbours_A": {"Ir": [2.56, 2.64, 2.64, 2.65, 2.68, 2.68, 2.7, 2.7, 2.72, 2.72]}, "next_atom_beyond_those_A": 3.73, "Voronoi_volume_A3": 14.9}, "nearest_atom_to_that_site_now_A": 1.72, "W_to_that_A": 2.37, "host_atoms_well_off_their_sites": 1, "over_the_lowest_form_eV": {"r²SCAN": 1.32}}, {"form": "D", "W": {"height_A": 0.55, "neighbours_A": {"Ir": [2.57, 2.59, 2.59, 2.59, 2.68, 2.7, 2.71, 2.77, 2.82]}, "next_atom_beyond_those_A": 3.28, "Voronoi_volume_A3": 15.8, "from_the_nearest_Ir_site_A": 0.15, "Bader_charge_e": 1.31}, "emptiest_Ir_site_before_it_was_emptied": {"height_A": 1.17, "neighbours_A": {"Ir": [2.56, 2.64, 2.64, 2.68, 2.68, 2.68, 2.72, 2.72, 2.76, 2.76]}, "next_atom_beyond_those_A": 3.37, "Voronoi_volume_A3": 15.4}, "nearest_atom_to_that_site_now_A": 1.57, "W_to_that_A": 4.53, "host_atoms_well_off_their_sites": 1, "over_the_lowest_form_eV": {"r²SCAN": 1.99}}], "lowest_form_over_the_lowest_state_of_W_here_eV": {"r²SCAN": 1.23, "PBEsol": 1.55, "RPBE": 1.2}, "main_hops": [{"hop": 1, "between_forms": ["one that isn't listed", "one that isn't listed"], "atoms_that_move_A": [["Ir", 2.49], ["Ir", 1.1]], "Ir_at_the_top": {"height_A": 0.33, "neighbours_A": {"Ir": [2.43, 2.5, 2.59, 2.63, 2.65, 2.67]}, "next_atom_beyond_those_A": 3.09, "Voronoi_volume_A3": 17.2, "Bader_charge_e": 0.02}, "top_over_the_lowest_form_eV": {"r²SCAN": 2.1}}, {"hop": 2, "between_forms": ["B", "C"], "atoms_that_move_A": [["W", 2.25], ["Ir", 1.01]], "W_at_the_top": {"height_A": 0.33, "neighbours_A": {"Ir": [2.46, 2.51, 2.58, 2.6, 2.65, 2.68]}, "next_atom_beyond_those_A": 3.06, "Voronoi_volume_A3": 17.1, "Bader_charge_e": 1.33}, "top_over_its_two_ends_eV": {"r²SCAN": [1.27, 0.87]}, "top_over_the_lowest_form_eV": {"r²SCAN": 2.19}}, {"hop": 3, "between_forms": ["D", "B"], "atoms_that_move_A": [["Ir", 1.57]], "Ir_at_the_top": {"height_A": 0.64, "neighbours_A": {"Ir": [2.45, 2.48, 2.67, 2.68, 2.84, 2.95, 2.99, 3.04]}, "next_atom_beyond_those_A": 3.25, "Voronoi_volume_A3": 18.5, "Bader_charge_e": 0.07}, "top_over_its_two_ends_eV": {"r²SCAN": [0.31, 1.39]}, "top_over_the_lowest_form_eV": {"r²SCAN": 2.3}}], "lowest_route_along_[1-10]": {"hops_in_a_repeat": 10, "repeat_A": {"[1-10]": 2.72, "[11-4]": 0.0}, "highest_hop": 2, "migration_barrier_eV": {"r²SCAN": 2.19, "PBEsol": 2.0, "RPBE": 1.99}}, "lowest_route_along_[11-4]": {"hops_in_a_repeat": 34, "repeat_A": {"[1-10]": 2.72, "[11-4]": 8.16}, "highest_hop": 3, "migration_barrier_eV": {"r²SCAN": 2.3, "PBEsol": 2.18, "RPBE": 2.07}}}, {"defect": "W as an interstitial, or on a site beside an interstitial Ir atom", "searched": {"PET-MAD": {"starts": 152, "forms": 39, "paths": 971}, "r²SCAN": {"forms": 11, "paths": 7, "further_tops_looked_at": 6}}, "forms": [{"form": "A", "W": {"height_A": 3.63, "neighbours_A": {"Ir": [2.63, 2.68, 2.68, 2.68, 2.69, 2.7, 2.7, 2.7, 2.7, 2.76, 2.77, 2.77]}, "next_atom_beyond_those_A": 3.76, "Voronoi_volume_A3": 14.0, "from_the_nearest_Ir_site_A": 0.04, "Bader_charge_e": 1.4}, "Ir_atom_farthest_off_a_site": {"height_A": 0.35, "neighbours_A": {"Ir": [2.38, 2.38, 2.42, 2.48, 2.56, 2.56, 2.6, 2.6]}, "next_atom_beyond_those_A": 3.39, "Voronoi_volume_A3": 13.3, "from_the_nearest_Ir_site_A": 2.06}, "W_to_that_A": 6.24, "host_atoms_well_off_their_sites": 1, "over_the_lowest_form_eV": {"r²SCAN": 0.0}}, {"form": "B", "W": {"height_A": 3.64, "neighbours_A": {"Ir": [2.64, 2.67, 2.68, 2.69, 2.7, 2.72, 2.72, 2.73, 2.74, 2.75, 2.75, 2.77]}, "next_atom_beyond_those_A": 3.5, "Voronoi_volume_A3": 14.1, "from_the_nearest_Ir_site_A": 0.06, "Bader_charge_e": 1.39}, "Ir_atom_farthest_off_a_site": {"height_A": 0.36, "neighbours_A": {"Ir": [2.38, 2.38, 2.42, 2.48, 2.56, 2.56, 2.6, 2.6]}, "next_atom_beyond_those_A": 3.4, "Voronoi_volume_A3": 13.4, "from_the_nearest_Ir_site_A": 2.05}, "W_to_that_A": 5.87, "host_atoms_well_off_their_sites": 1, "over_the_lowest_form_eV": {"r²SCAN": 0.03}}, {"form": "C", "W": {"height_A": 1.17, "neighbours_A": {"Ir": [2.41, 2.57, 2.57, 2.62, 2.62, 2.73, 2.74, 2.74, 2.86, 2.86, 3.21]}, "next_atom_beyond_those_A": 3.65, "Voronoi_volume_A3": 14.6, "from_the_nearest_Ir_site_A": 0.19, "Bader_charge_e": 1.37}, "Ir_atom_farthest_off_a_site": {"height_A": 0.36, "neighbours_A": {"Ir": [2.39, 2.39, 2.42, 2.48, 2.56, 2.56, 2.6, 2.6]}, "next_atom_beyond_those_A": 3.41, "Voronoi_volume_A3": 13.4, "from_the_nearest_Ir_site_A": 2.06}, "W_to_that_A": 4.07, "host_atoms_well_off_their_sites": 1, "over_the_lowest_form_eV": {"r²SCAN": 0.24}}, {"form": "D", "W": {"height_A": 1.7, "neighbours_A": {"Ir": [2.62, 2.64, 2.64, 2.65, 2.68, 2.71, 2.73, 2.77, 2.78, 2.83, 2.87]}, "next_atom_beyond_those_A": 3.32, "Voronoi_volume_A3": 15.1, "from_the_nearest_Ir_site_A": 0.1, "Bader_charge_e": 1.35}, "Ir_atom_farthest_off_a_site": {"height_A": 0.37, "neighbours_A": {"Ir": [2.38, 2.39, 2.41, 2.48, 2.55, 2.57, 2.6, 2.61]}, "next_atom_beyond_those_A": 3.4, "Voronoi_volume_A3": 13.4, "from_the_nearest_Ir_site_A": 2.05}, "W_to_that_A": 4.37, "host_atoms_well_off_their_sites": 1, "over_the_lowest_form_eV": {"r²SCAN": 0.25}}, {"form": "E", "W": {"height_A": 0.33, "neighbours_A": {"Ir": [2.38, 2.38, 2.41, 2.48, 2.57, 2.57, 2.61, 2.61]}, "next_atom_beyond_those_A": 3.36, "Voronoi_volume_A3": 13.4, "from_the_nearest_Ir_site_A": 2.04, "Bader_charge_e": 1.36}, "over_the_lowest_form_eV": {"r²SCAN": 0.65}}], "lowest_form_over_the_lowest_state_of_W_here_eV": {"r²SCAN": 2.76, "PBEsol": 2.91, "RPBE": 2.53}, "main_hops": [{"hop": 1, "between_forms": ["E", "C"], "atoms_that_move_A": [["Ir", 2.44], ["Ir", 2.4], ["W", 2.03]], "W_at_the_top": {"height_A": 0.75, "neighbours_A": {"Ir": [2.51, 2.55, 2.55, 2.58, 2.68, 2.78, 2.78, 2.81, 2.88, 3.05]}, "next_atom_beyond_those_A": 3.29, "Voronoi_volume_A3": 15.4, "Bader_charge_e": 1.39}, "top_over_its_two_ends_eV": {"r²SCAN": [1.13, 1.54]}, "top_over_the_lowest_form_eV": {"r²SCAN": 1.78}}, {"hop": 2, "between_forms": ["one that isn't listed", "one that isn't listed"], "atoms_that_move_A": [["Ir", 2.5], ["Ir", 2.46], ["Ir", 2.13]], "Ir_at_the_top": {"height_A": 1.68, "neighbours_A": {"Ir": [2.41, 2.44, 2.46, 2.5, 2.62, 2.63, 2.69, 2.87, 2.91]}, "next_atom_beyond_those_A": 3.15, "Voronoi_volume_A3": 14.0, "Bader_charge_e": -0.02}, "top_over_the_lowest_form_eV": {"r²SCAN": 2.22}}, {"hop": 3, "between_forms": ["one that isn't listed", "one that isn't listed"], "atoms_that_move_A": [["W", 2.57], ["Ir", 2.41], ["Ir", 2.23]], "W_at_the_top": {"height_A": 1.65, "neighbours_A": {"Ir": [2.41, 2.43, 2.46, 2.46, 2.65, 2.68, 2.78, 2.85, 2.93]}, "next_atom_beyond_those_A": 3.13, "Voronoi_volume_A3": 14.2, "Bader_charge_e": 1.35}, "top_over_the_lowest_form_eV": {"r²SCAN": 2.23}}, {"hop": 4, "between_forms": ["E", "D"], "atoms_that_move_A": [["Ir", 2.45], ["W", 2.37], ["Ir", 2.14]], "W_at_the_top": {"height_A": 1.06, "neighbours_A": {"Ir": [2.39, 2.42, 2.46, 2.49, 2.64, 2.65, 2.77, 2.81]}, "next_atom_beyond_those_A": 3.22, "Voronoi_volume_A3": 14.5, "Bader_charge_e": 1.36}, "top_over_its_two_ends_eV": {"r²SCAN": [1.61, 2.01]}, "top_over_the_lowest_form_eV": {"r²SCAN": 2.26}}], "lowest_route_along_[1-10]": {"hops_in_a_repeat": 2, "repeat_A": {"[1-10]": 2.72, "[11-4]": 0.0}, "highest_hop": 1, "migration_barrier_eV": {"r²SCAN": 1.78, "PBEsol": 1.79, "RPBE": 1.63}}, "lowest_route_along_[11-4]": {"hops_in_a_repeat": 12, "repeat_A": {"[1-10]": 2.72, "[11-4]": 8.16}, "highest_hop": 4, "migration_barrier_eV": {"r²SCAN": 2.26, "PBEsol": 2.33, "RPBE": 2.1}}}], "result": {"in the perfect crystal": {"carried_in_r²SCAN_by": "W in place of Ir, with one Ir vacancy", "activation_energy_eV": {"r²SCAN": 4.87, "PBEsol": 5.16, "RPBE": 4.58}}, "along [1-10]": {"carried_in_r²SCAN_by": "W in place of Ir, with one Ir vacancy", "activation_energy_eV": {"r²SCAN": 3.42, "PBEsol": 3.55, "RPBE": 3.19}}, "along [11-4]": {"carried_in_r²SCAN_by": "W in place of Ir, with one Ir vacancy", "activation_energy_eV": {"r²SCAN": 3.53, "PBEsol": 3.73, "RPBE": 3.28}}, "segregation_energy_eV_negative_if_bound": {"r²SCAN": -0.2, "PBEsol": -0.2, "RPBE": -0.18}, "easiest_top_over_the_lowest_state_in_the_perfect_crystal_eV": {"r²SCAN": 3.22, "PBEsol": 3.35, "RPBE": 3.0}, "easiest_direction_less_the_perfect_crystal_eV": {"r²SCAN": -1.45, "PBEsol": -1.61, "RPBE": -1.39}, "agreement": "The methods agree on the sign. In r²SCAN, PBEsol and RPBE the activation energy is lower along the boundary. They span 0.22 eV, or 14% of the largest.", "with_the_segregation_energy_counted": {"about": "That difference plus the segregation energy is the change in the activation energy of the flux of W, while it's dilute and in equilibrium with the perfect crystal. A strongly bound one soon fills its sites, and then gains less.", "easiest_direction_less_the_perfect_crystal_eV": {"r²SCAN": -1.65, "PBEsol": -1.81, "RPBE": -1.58}, "agreement": "The methods agree on the sign. In r²SCAN, PBEsol and RPBE that flux has a lower activation energy along the boundary. They span 0.23 eV, or 13% of the largest."}, "log10_rates": {"about": "The common logarithm of (kT/h) exp(−E/kT), per second, with that activation energy as E. The prefactor is assumed, and entropies and correlation are left out, so it may be off by a few powers of ten.", "at_100_C": {"easiest direction": {"r²SCAN": -33.3, "PBEsol": -35.1, "RPBE": -30.2, "spread": 4.9}, "perfect crystal": {"r²SCAN": -52.9, "PBEsol": -56.8, "RPBE": -49.0, "spread": 7.8}}, "at_400_C": {"easiest direction": {"r²SCAN": -12.5, "PBEsol": -13.4, "RPBE": -10.7, "spread": 2.7}, "perfect crystal": {"r²SCAN": -23.3, "PBEsol": -25.5, "RPBE": -21.1, "spread": 4.4}}}}, "structures": {"of": "W in place of Ir, with one Ir vacancy, at the boundary, relaxed in r²SCAN", "cell_A": [[5.4376, 8.1564, 0.0], [-5.4376, 8.1564, 0.0], [0.0, 0.0, 24.9579]], "boundary_at_z_A": 12.48, "symbols": "Ir Ir Ir Ir Ir Ir Ir Ir Ir Ir Ir Ir Ir Ir Ir Ir Ir Ir Ir Ir Ir Ir Ir Ir Ir Ir Ir Ir Ir Ir Ir Ir Ir Ir Ir Ir Ir Ir Ir Ir Ir Ir Ir Ir Ir Ir Ir Ir Ir Ir Ir Ir Ir Ir Ir Ir Ir Ir Ir Ir Ir Ir Ir Ir Ir Ir Ir Ir Ir Ir Ir Ir Ir Ir Ir Ir Ir Ir Ir Ir Ir Ir Ir Ir Ir Ir Ir Ir Ir Ir Ir Ir Ir Ir Ir Ir Ir Ir Ir Ir Ir Ir Ir Ir Ir Ir Ir Ir Ir Ir Ir Ir Ir Ir Ir Ir Ir Ir Ir Ir Ir Ir Ir Ir Ir Ir Ir Ir Ir Ir Ir Ir Ir Ir Ir Ir Ir Ir Ir Ir Ir Ir Ir Ir Ir Ir Ir Ir Ir Ir W", "lowest_form_A": [[-0.68, 14.33, 0.55], [-2.04, 8.36, 1.16], [-0.68, 10.69, 1.72], [-2.04, 14.77, 23.24], [-0.68, 12.43, 23.79], [-2.04, 10.25, 24.41], [2.04, 6.18, 0.55], [0.68, 0.2, 1.16], [2.04, 2.53, 1.72], [0.68, 6.61, 23.24], [2.04, 4.28, 23.79], [0.68, 2.1, 24.41], [2.04, 14.33, 0.55], [0.68, 8.36, 1.16], [2.04, 10.69, 1.72], [0.68, 14.77, 23.24], [2.04, 12.43, 23.79], [0.68, 10.25, 24.41], [4.76, 14.33, 0.55], [3.4, 8.36, 1.16], [4.76, 10.69, 1.72], [3.4, 14.77, 23.24], [4.76, 12.43, 23.79], [3.4, 10.25, 24.41], [-2.04, 12.91, 2.41], [-0.67, 15.17, 3.06], [-2.04, 9.29, 3.66], [-0.68, 11.55, 4.31], [-2.04, 13.81, 4.98], [-0.68, 16.1, 5.61], [-2.04, 10.19, 6.25], [-0.68, 12.42, 6.9], [-2.04, 14.72, 7.5], [-0.69, 8.84, 8.18], [-0.68, 13.35, 9.4], [-2.04, 15.65, 10.06], [-0.68, 9.67, 10.74], [-2.04, 12.02, 11.3], [-0.68, 14.21, 11.92], [-2.04, 10.14, 13.02], [-0.68, 16.12, 13.63], [-2.04, 13.79, 14.19], [-0.68, 11.56, 14.87], [-2.04, 9.29, 15.52], [-0.68, 15.18, 16.15], [-2.04, 12.92, 16.77], [-0.68, 10.65, 17.44], [-2.04, 8.37, 18.08], [-0.68, 14.28, 18.71], [-2.04, 12.03, 19.35], [-0.68, 9.75, 19.98], [-2.04, 15.64, 20.65], [-0.68, 13.38, 21.28], [-2.04, 11.1, 21.9], [-0.68, 8.84, 22.55], [0.68, 4.75, 2.39], [2.03, 7.01, 3.06], [0.68, 1.14, 3.68], [2.04, 3.39, 4.31], [0.67, 5.66, 4.96], [2.04, 7.94, 5.61], [0.66, 2.04, 6.26], [2.04, 4.26, 6.9], [0.7, 6.54, 7.49], [2.05, 0.68, 8.18], [0.65, 2.92, 8.81], [2.04, 5.2, 9.4], [0.67, 7.47, 10.07], [2.04, 1.52, 10.74], [0.66, 3.88, 11.29], [2.04, 6.05, 11.92], [0.67, 2.0, 13.01], [2.04, 7.96, 13.63], [0.68, 5.63, 14.19], [2.04, 3.4, 14.87], [0.68, 1.14, 15.52], [2.04, 7.02, 16.15], [0.68, 4.77, 16.77], [2.04, 2.5, 17.44], [0.68, 0.21, 18.07], [2.04, 6.12, 18.71], [0.68, 3.88, 19.35], [2.04, 1.59, 19.98], [0.68, 7.48, 20.65], [2.04, 5.22, 21.28], [0.68, 2.95, 21.9], [2.04, 0.68, 22.55], [0.68, 12.91, 2.39], [2.04, 15.18, 3.05], [0.68, 9.3, 3.68], [2.04, 11.55, 4.31], [0.69, 13.82, 4.96], [2.04, 16.1, 5.61], [0.7, 10.19, 6.26], [2.04, 12.44, 6.89], [0.66, 14.7, 7.49], [2.05, 8.85, 8.18], [0.71, 11.08, 8.81], [2.05, 13.33, 9.4], [0.69, 15.63, 10.07], [2.05, 9.69, 10.74], [0.7, 12.03, 11.29], [2.04, 14.2, 11.92], [0.69, 10.15, 13.01], [2.04, 16.12, 13.63], [0.68, 13.79, 14.19], [2.04, 11.57, 14.87], [0.68, 9.3, 15.52], [2.04, 15.18, 16.15], [0.68, 12.92, 16.77], [2.04, 10.65, 17.44], [0.68, 8.37, 18.07], [2.04, 14.28, 18.71], [0.68, 12.03, 19.35], [2.04, 9.75, 19.98], [0.68, 15.63, 20.65], [2.04, 13.38, 21.28], [0.68, 11.1, 21.9], [2.04, 8.84, 22.55], [3.4, 12.91, 2.4], [4.76, 15.18, 3.05], [3.4, 9.3, 3.69], [4.76, 11.55, 4.31], [3.4, 13.81, 4.98], [4.76, 16.1, 5.61], [3.4, 10.21, 6.28], [4.76, 12.44, 6.89], [3.4, 14.7, 7.51], [4.75, 8.85, 8.18], [4.75, 13.33, 9.4], [3.4, 15.61, 10.07], [4.74, 9.69, 10.74], [3.4, 12.03, 11.25], [4.75, 14.2, 11.92], [3.4, 10.14, 12.98], [4.76, 16.12, 13.63], [3.4, 13.79, 14.2], [4.76, 11.57, 14.87], [3.4, 9.3, 15.51], [4.76, 15.18, 16.15], [3.4, 12.92, 16.77], [4.76, 10.65, 17.44], [3.4, 8.37, 18.07], [4.76, 14.28, 18.71], [3.4, 12.03, 19.35], [4.76, 9.75, 19.98], [3.4, 15.63, 20.65], [4.76, 13.38, 21.28], [3.4, 11.1, 21.9], [4.76, 8.84, 22.55], [-2.04, 11.07, 8.85]], "top_of_the_easiest_route_A": [[-0.68, 14.33, 0.55], [-2.04, 8.36, 1.16], [-0.68, 10.69, 1.72], [-2.04, 14.77, 23.24], [-0.68, 12.43, 23.79], [-2.04, 10.25, 24.41], [2.04, 6.18, 0.55], [0.68, 0.2, 1.16], [2.04, 2.53, 1.72], [0.68, 6.61, 23.24], [2.04, 4.28, 23.79], [0.68, 2.1, 24.41], [2.04, 14.33, 0.55], [0.68, 8.36, 1.16], [2.04, 10.69, 1.72], [0.68, 14.77, 23.24], [2.04, 12.43, 23.79], [0.68, 10.25, 24.41], [4.76, 14.33, 0.55], [3.4, 8.36, 1.16], [4.76, 10.69, 1.72], [3.4, 14.77, 23.24], [4.76, 12.43, 23.79], [3.4, 10.25, 24.41], [-2.04, 12.9, 2.41], [-0.67, 15.16, 3.06], [-2.03, 9.28, 3.7], [-0.67, 11.53, 4.31], [-2.02, 13.79, 4.98], [-0.66, 16.07, 5.61], [-2.03, 10.15, 6.26], [-0.66, 12.4, 6.88], [-2.0, 14.67, 7.53], [-0.66, 8.79, 8.18], [-2.02, 11.06, 8.85], [-0.66, 13.29, 9.53], [-2.0, 15.54, 10.12], [-0.65, 9.67, 10.78], [-2.04, 10.26, 12.93], [-0.61, 15.72, 12.54], [-2.11, 13.9, 14.28], [-0.71, 11.64, 14.78], [-2.07, 9.35, 15.47], [-0.71, 15.24, 16.14], [-2.07, 12.96, 16.77], [-0.7, 10.69, 17.43], [-2.06, 8.41, 18.06], [-0.69, 14.3, 18.7], [-2.06, 12.05, 19.34], [-0.7, 9.77, 19.97], [-2.05, 15.65, 20.65], [-0.69, 13.39, 21.25], [-2.04, 11.12, 21.9], [-0.69, 8.85, 22.54], [0.69, 4.75, 2.41], [2.05, 7.01, 3.06], [0.69, 1.12, 3.68], [2.05, 3.37, 4.31], [0.7, 5.64, 4.98], [2.06, 7.92, 5.6], [0.7, 2.01, 6.25], [2.07, 4.26, 6.9], [0.71, 6.52, 7.52], [2.06, 0.64, 8.2], [0.72, 2.9, 8.82], [2.1, 5.17, 9.46], [0.68, 7.42, 10.1], [2.07, 1.54, 10.77], [0.71, 3.85, 11.31], [2.05, 6.0, 11.97], [0.64, 1.99, 13.02], [2.02, 7.99, 13.63], [0.63, 5.69, 14.22], [2.01, 3.45, 14.86], [0.65, 1.17, 15.53], [2.0, 7.1, 16.18], [0.65, 4.8, 16.77], [2.02, 2.53, 17.43], [0.66, 0.25, 18.08], [2.02, 6.15, 18.71], [0.66, 3.9, 19.35], [2.03, 1.62, 19.98], [0.67, 7.49, 20.65], [2.03, 5.24, 21.28], [0.67, 2.96, 21.9], [2.03, 0.69, 22.55], [0.68, 12.9, 2.4], [2.05, 15.16, 3.06], [0.69, 9.28, 3.68], [2.05, 11.53, 4.3], [0.69, 13.8, 4.97], [2.05, 16.07, 5.62], [0.7, 10.14, 6.24], [2.05, 12.41, 6.88], [0.7, 14.69, 7.51], [2.07, 8.77, 8.2], [0.68, 11.03, 8.75], [2.06, 13.35, 9.41], [0.71, 15.6, 10.1], [2.06, 9.57, 10.82], [0.84, 11.89, 11.16], [2.02, 14.14, 11.94], [0.67, 10.16, 13.02], [1.98, 16.16, 13.59], [0.6, 13.88, 14.17], [2.02, 11.59, 14.85], [0.64, 9.34, 15.52], [2.01, 15.24, 16.14], [0.66, 12.96, 16.73], [2.02, 10.68, 17.43], [0.65, 8.41, 18.09], [2.02, 14.31, 18.7], [0.67, 12.05, 19.33], [2.02, 9.77, 19.98], [0.67, 15.65, 20.65], [2.03, 13.39, 21.27], [0.67, 11.12, 21.89], [2.03, 8.85, 22.55], [3.4, 12.9, 2.41], [4.76, 15.16, 3.06], [3.41, 9.28, 3.68], [4.77, 11.53, 4.31], [3.41, 13.79, 4.98], [4.79, 16.07, 5.62], [3.42, 10.16, 6.25], [4.78, 12.41, 6.89], [3.43, 14.69, 7.5], [4.78, 8.79, 8.17], [3.42, 11.04, 8.81], [4.79, 13.32, 9.45], [3.42, 15.59, 10.07], [4.78, 9.64, 10.76], [3.46, 11.98, 11.32], [4.72, 14.17, 11.95], [3.49, 10.05, 13.03], [4.72, 16.17, 13.6], [3.34, 13.83, 14.21], [4.73, 11.57, 14.87], [3.38, 9.32, 15.54], [4.72, 15.22, 16.14], [3.37, 12.96, 16.77], [4.74, 10.68, 17.44], [3.38, 8.4, 18.08], [4.74, 14.3, 18.71], [3.38, 12.06, 19.35], [4.74, 9.77, 19.98], [3.38, 15.65, 20.64], [4.75, 13.39, 21.27], [3.39, 11.11, 21.9], [4.75, 8.84, 22.55], [-1.01, 13.18, 12.15]]}, "run_times": ["search for forms and paths on the learned potential PET-MAD, 20 runs (107 to 153 atoms): 1 to 2,574 s each on 8 vCPUs (AMD EPYC, AMD EPYC 9755, Intel Xeon).", "search for forms and paths on the learned potential PET-MAD, 3 runs (151 to 153 atoms): 42 to 4,163 s each on 16 vCPUs (AMD EPYC 9755, Intel Xeon).", "force constants on the learned potential PET-MAD, from which DFT's optimiser starts, 24 runs (151 to 153 atoms): 40 to 215 s each on 8 vCPUs (AMD EPYC, AMD EPYC 9755, Intel Xeon).", "r²SCAN relaxations of forms, paths and saddles in the DFT code, 27 runs (151 to 153 atoms): 13 to 180 s each on one H100.", "r²SCAN single point, with a search for lower electronic states, in the DFT code, 22 runs (107 to 153 atoms): 41 to 67 s each on one H100.", "PBEsol stresses of the perfect crystal, for its lattice, in the DFT code (1 atoms): 5 s on 16 vCPUs (AMD EPYC).", "PBEsol single point, with a search for lower electronic states, in the DFT code, 9 runs (151 to 153 atoms): 22 to 33 s each on one H100.", "RPBE stresses of the perfect crystal, for its lattice, in the DFT code (1 atoms): 5 s on 16 vCPUs (AMD EPYC).", "RPBE single point, with a search for lower electronic states, in the DFT code, 9 runs (151 to 153 atoms): 24 to 34 s each on one H100.", "r²SCAN single point, with a search for lower electronic states, in the DFT code, 2 runs (108 to 152 atoms): 49 to 52 s each on one H200.", "PBEsol single point, with a search for lower electronic states, in the DFT code (152 atoms): 20 s on one H200.", "RPBE single point, with a search for lower electronic states, in the DFT code (152 atoms): 25 s on one H200.", "r²SCAN relaxations of forms, paths and saddles in the DFT code, 6 runs (107 to 108 atoms): 486 to 1,107 s each on 8 vCPUs (AMD EPYC 9755).", "PBEsol single point, with a search for lower electronic states, in the DFT code, 4 runs (107 to 108 atoms): 189 to 401 s each on 8 vCPUs (AMD EPYC, AMD EPYC 9755).", "RPBE single point, with a search for lower electronic states, in the DFT code, 4 runs (107 to 108 atoms): 219 to 405 s each on 8 vCPUs (AMD EPYC, AMD EPYC 9755)."]}